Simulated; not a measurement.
{"property": "ideal tensile strength", "host": "InP", "host_structure": "zinc-blende", "load": "tension along [1 1 1]", "guest": "Be on 1 of 8 In sites", "cell": "In7BeP8", "series": ["The ideal strength of zinc-blende InP in tension along [1 1 1], with a guest on 1 of 8 In sites", "The ideal strength of zinc-blende InP in tension along [1 1 1], by its share of Be on In sites"], "definition": "The crystal is stretched along [1 1 1], which is z, with its atoms and the other five stresses relaxed. The x axis is along [1 -1 0]. The guests form an ordered, neutral superlattice, whether or not so much would dissolve. Its planes of guests can set the peak, so a random solution's strength may be quite different. The ideal strength is the first peak of the true stress against the engineering strain, along a path that keeps the cell's periodicity and the symmetry that the load leaves. It is an upper bound for a crystal with no defects, and real ones usually fail far below it.", "method": "r²SCAN, PBEsol and RPBE each relaxed the crystal and followed its own path, in VASP 6.6.1 (a patched build), in a cell of 16 atoms with 216 k-points and Gaussian smearing of 0.1 eV. All values are from plane waves to 600 eV and the PAW datasets In_d_GW, Be and P_h. Stresses were corrected for the basis's Pulay stress. An optimiser of ours relaxed whatever the load's symmetry leaves free, until what was left should change the stress by about 1% or 0.02 GPa, though a point, even the peak, can be some 6% high where the crystal is about to give way. The highest point was then nudged, within that symmetry, and relaxed again more tightly. A fall of under 2% or 0.1 GPa isn't counted as a peak. The peak is the highest calculated point, so its strain can be off by half a step, and its stress can be about 2% low. HSE06 is a single point at r²SCAN's peak, on 8 k-points. Its stress is the slope of its energy along that path, with r²SCAN's change to the finer mesh added, so it only estimates its own peak. The runs had no spin, and at the highest stress a start from parallel moments found no lower state. With no load, the cell was also relaxed from a shake, which found nothing over 0.015 eV lower. It was then relaxed with each unlike bond of the guest pulled open by 1 Å, which found nothing over 0.01 eV lower. The pure host's path, on its own usual k-mesh, was tested near its highest stress, and further back if it was unstable there. The test took the phonons by finite displacements (Phonopy), at the 16 wavevectors of a supercell of 32 atoms with 54 k-points, and long waves in every direction from the elastic constants under that stress. It misses instabilities at other wavevectors, and any that has healed by that strain. Wavevectors are in the conventional cell's reciprocal vectors. Gaps are those on the k-mesh. There is no spin–orbit coupling, zero-point motion or temperature.", "known_errors": "Values of this sort haven't been checked against measurements. In a sample of cases, a finer k-mesh with less smearing moved most peaks by under 1%, but several metals' by up to 7%. Where a curve pauses, the mesh can also decide whether that pause counts as the first peak, and so change the value severalfold. Single points in a second code, our DFT code, on the same structures gave most peak stresses within 2%, and all over 1 GPa within 6%. Where PBEsol's peak was estimated in the same way as HSE06's, as a test, it missed that functional's own by 1% at the median, but by over 10% in a few cases. With free carriers the first slope is less certain than the peak. On the finer mesh with less smearing it rose by 6% with B in Si, though it didn't move with Si in AlN.", "doubts": ["Some of these results are doubtful; see the notes after them."], "peak_stress_GPa": {"r2SCAN": 11.0, "PBEsol": 11.0, "RPBE": 8.09, "HSE06": 10.9}, "agreement": "The methods span 2.91 GPa, or 28% of their mean size.", "strain_at_the_peak_percent": {"r2SCAN": 18.9, "PBEsol": 20.0, "RPBE": 17.5}, "how_the_path_ends": {"r2SCAN, PBEsol and RPBE": "The stress passes through a smooth peak."}, "earlier_instability": "Whether a distortion that the path forbids sets in earlier wasn't tested. In r²SCAN, in the pure host, no tested phonon or long wave is clearly unstable at a strain of 15.0%, where the stress is 99% of its highest.", "pure_host_peak_stress_on_the_same_k_points_GPa": {"r2SCAN": 12.6, "PBEsol": 12.5, "RPBE": 9.3}, "change_from_the_pure_host_percent": {"r2SCAN": -12.4, "PBEsol": -12.0, "RPBE": -13.0}, "agreement_on_the_change": "The methods agree on the sign. They span 1 percentage points, or 8% of their mean size.", "unstrained_crystal": {"space_group": "F-43m (216)", "conventional_cell_to_which_the_indices_refer_as_a_mean_over_the_supercell": {"r2SCAN": {"a_ang": 5.789}, "PBEsol": {"a_ang": 5.757}, "RPBE": {"a_ang": 5.889}}, "volume_that_the_guest_adds_good_to_about_1_r2SCAN_ang3": -24.1, "structure_r2SCAN": {"cell_ang": [[-4.093, -2.363, 6.685], [4.093, -2.363, 6.685], [0.0, 4.727, 6.685]], "atoms_ang": ["P 0.000 0.000 2.281", "In 0.000 2.312 3.379", "P 0.000 2.576 5.924", "In 2.002 -1.156 3.379", "P 2.231 -1.288 5.924", "In 2.002 1.156 6.648", "P 2.059 1.189 9.186", "In -2.002 -1.156 3.379", "P -2.231 -1.288 5.924", "In -2.002 1.156 6.648", "P -2.059 1.189 9.186", "In 0.000 -2.312 6.648", "P 0.000 -2.378 9.186", "In 0.000 0.000 10.027", "P 0.000 0.000 12.549", "Be 0.000 0.000 0.000"]}}, "path_r2SCAN": {"columns": ["strain_percent", "stress_GPa", "energy_meV_per_atom", "volume_change_percent", "strain_along_x_percent", "strain_along_y_percent", "the_Be–P_bond_that_stretches_most_ang", "gap_eV"], "rows": ["0.0 | 0.0 | 0.0 | 0.0 | 0.0 | 0.0 | 2.281 | 0.0", "1.0 | 0.95 | 0.7 | 0.4 | -0.3 | -0.3 | 2.301 | 0.0", "2.5 | 2.4 | 4.5 | 1.2 | -0.7 | -0.7 | 2.333 | 0.0", "5.0 | 4.8 | 17.9 | 2.4 | -1.2 | -1.2 | 2.407 | 0.0", "7.5 | 7.02 | 39.5 | 3.9 | -1.7 | -1.7 | 2.541 | 0.0", "8.8 | 7.69 | 53.0 | 4.6 | -1.9 | -1.9 | 2.706 | 0.0", "10.0 | 8.22 | 67.5 | 5.6 | -2.0 | -2.0 | 2.884 | 0.0", "12.5 | 9.01 | 98.2 | 7.3 | -2.3 | -2.3 | 3.253 | 0.0", "15.0 | 10.1 | 132.7 | 9.2 | -2.6 | -2.6 | 3.482 | 0.0", "17.5 | 11.0 | 170.6 | 11.3 | -2.7 | -2.7 | 3.672 | 0.0", "18.9 | 11.0 | 192.7 | 12.6 | -2.7 | -2.7 | 3.783 | 0.0", "19.5 | 11.0 | 202.5 | 13.3 | -2.7 | -2.7 | 3.838 | 0.0", "20.0 | 10.9 | 210.1 | 13.8 | -2.6 | -2.6 | 3.867 | 0.0", "20.6 | 10.8 | 219.7 | 14.4 | -2.6 | -2.6 | 3.914 | 0.0", "21.2 | 10.3 | 229.1 | 15.2 | -2.5 | -2.5 | 3.957 | 0.0", "22.5 | 8.77 | 246.4 | 17.0 | -2.3 | -2.3 | 4.054 | 0.0"]}, "path_PBEsol_strain_percent_and_stress_GPa": "0.0 0.02; 1.0 0.91; 2.5 2.27; 5.0 4.57; 7.5 6.84; 10.0 8.64; 11.2 9.09; 11.9 9.19; 12.5 9.23; 13.8 9.57; 15.0 10.0; 17.5 10.9; 19.2 11.0; 20.0 11.0; 21.2 10.8; 22.5 9.65", "path_RPBE_strain_percent_and_stress_GPa": "0.0 0.0; 1.0 0.86; 2.5 2.12; 5.0 4.13; 7.5 5.79; 8.1 5.95; 8.8 5.98; 10.0 6.15; 11.2 6.5; 12.5 6.96; 15.0 7.79; 17.5 8.09; 18.8 8.0; 20.0 7.35", "at_the_highest_stress_r2SCAN": {"space_group": "R3m (160)", "stresses_xx_yy_zz_yz_xz_xy_GPa_tension_positive": [-0.02, -0.02, 11.0, 0.0, 0.0, 0.0], "bonds_in_the_cell_with_their_lengths_unstrained_and_here_ang": ["1 Be–P: 2.28 to 3.78", "3 In–P: 2.54 to 2.96", "1 In–P: 2.52 to 2.85", "3 In–P: 2.56 to 2.74", "6 In–P: 2.54 to 2.62", "3 In–P: 2.52 to 2.57", "6 In–P: 2.56 to 2.59", "3 In–P: 2.54 to 2.55", "3 In–P: 2.56 to 2.52", "3 Be–P: 2.28 to 2.16"], "structure": {"cell_ang": [[-3.984, -2.3, 7.948], [3.984, -2.3, 7.948], [0.0, 4.6, 7.948]], "atoms_ang": ["P 0.000 0.000 3.115", "In 0.000 2.262 4.225", "P 0.000 2.465 6.957", "In 1.959 -1.131 4.225", "P 2.135 -1.233 6.957", "In 2.006 1.158 7.944", "P 2.045 1.181 10.908", "In -1.959 -1.131 4.225", "P -2.135 -1.233 6.957", "In -2.006 1.158 7.944", "P -2.045 1.181 10.908", "In 0.000 -2.316 7.944", "P 0.000 -2.361 10.908", "In 0.000 0.000 11.911", "P 0.000 0.000 14.758", "Be 0.000 0.000 -0.667"]}}, "gaps_there_on_HSE06's_mesh_eV": {"HSE06": 0.0, "r2SCAN": 0.0}, "notes_on_the_results": {"doubts": ["HSE06's estimate is rough, since on its coarser k-mesh the same estimate of r²SCAN's own stress is 7% off."]}, "run_times": ["r²SCAN relaxation of the crystal, in VASP, 2 runs (2 atoms): 41 to 186 s each on 16 vCPUs (AMD EPYC, Intel Xeon).", "r²SCAN relaxations of the crystal with its guest, in VASP (16 atoms): 1,027 s on 32 vCPUs (Intel Xeon).", "r²SCAN relaxation of the crystal, in VASP (16 atoms): 4,537 s on 32 vCPUs (Intel Xeon).", "r²SCAN relaxations along the path, in VASP, 5 runs (16 atoms): 1,250 to 2,056 s each on 32 vCPUs (AMD EPYC, Intel Xeon).", "r²SCAN relaxations along the path, in VASP, 3 runs (2 atoms): 285 to 1,299 s each on 16 vCPUs (AMD EPYC).", "r²SCAN phonons and stiffness of the unstrained crystal, in VASP (32 atoms): 2,566 s on 32 vCPUs (AMD EPYC).", "r²SCAN phonons and stiffness of the strained crystal, in VASP (32 atoms): 4,723 s on 32 vCPUs (AMD EPYC).", "r²SCAN single point at the peak, and a trial of moments, in VASP (16 atoms): 711 s on 32 vCPUs (AMD EPYC).", "HSE06 single point at the peak, in VASP (16 atoms): 1,466 s on 32 vCPUs (AMD EPYC).", "r²SCAN single point at the peak, in VASP (16 atoms): 59 s on 32 vCPUs (AMD EPYC).", "PBEsol relaxation of the crystal, in VASP (16 atoms): 196 s on 32 vCPUs (AMD EPYC).", "PBEsol relaxations along the path, in VASP, 3 runs (16 atoms): 1,285 to 1,489 s each on 32 vCPUs (AMD EPYC, Intel Xeon).", "PBEsol relaxation of the crystal, in VASP (2 atoms): 33 s on 16 vCPUs (AMD EPYC).", "PBEsol relaxations along the path, in VASP (2 atoms): 421 s on 16 vCPUs (AMD EPYC).", "RPBE relaxation of the crystal, in VASP (16 atoms): 307 s on 32 vCPUs (AMD EPYC).", "RPBE relaxations along the path, in VASP, 3 runs (16 atoms): 959 to 1,276 s each on 32 vCPUs (AMD EPYC, Intel Xeon).", "RPBE relaxation of the crystal, in VASP (2 atoms): 25 s on 16 vCPUs (Intel Xeon).", "RPBE relaxations along the path, in VASP (2 atoms): 306 s on 16 vCPUs (AMD EPYC)."]}